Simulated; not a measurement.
{"film": "amorphous In–Ga–Zn oxide (In:Ga:Zn = 1:1:2)", "defect": "one H in an oxygen vacancy", "series": "Single H atoms in oxygen vacancies in amorphous In–Ga–Zn oxide (In:Ga:Zn = 1:1:2), from site to site", "method": "Plane-wave PAW DFT in our DFT code, at the one k-point (¼, ¼, ¼) and at the film's own fixed lattice. r²SCAN found the structures, with the middle of a smooth cutoff at 330 eV in the searches and then at 540 eV. HSE06, DD-PBE0 and HISS are single points at those structures, at 510 eV. DD-PBE0 has 1/ε∞ = 0.28 of exact exchange, by the film's calculated ε∞, and HISS is a double range-separated hybrid. An even number of electrons was relaxed without spin, and then tested for a lower magnetic state in r²SCAN, but in the hybrids only at saddles with a narrow gap. \"HSE06, relaxed\" is no single point, but has each structure converged again in HSE06. At each charge DFT relaxed starting structures about the site, and for a full shell that stayed there a learned potential proposed more. The lowest form at the site was taken, which needn't be the lowest in the cell. Where hops were searched, it then settled, step by step, into any lower minimum that it reaches with its electrons kept, either over less than 0.2 eV or, if that minimum is no hop away, by a way no higher than its lowest hop. Values are for the settled form unless they say otherwise. Only forms with the H on metal were searched, and a hydroxyl beside trapped electrons may lie lower. Further electrons count as the defect's if a metal within 4.2 Å of the H has a good share of them, so their trap may be a new bond beside it. Some starts at −1 moved metals or an O by 1 to 3 Å to make room for one, and how fast such a form arises is unknown. The learned potential followed up only the first round of those starts, and only where that gave a new or lower form. A hop moves an O or H by over 1.5 Å to another site, or changes what an H is bonded to. It keeps any trapped electrons at every minimum and saddle on its way, and in r²SCAN has a barrier back of at least 0.15 eV. Its barrier is r²SCAN's highest saddle over the start, with no zero-point energy or correction for images. Where it has several, those within 0.1 eV of that one were tested too, and some lower ones, as where its prefactor is large. Its rate adds the waiting time over any of them that lengthens the wait by a quarter or more in some method. An untested one may still be the slowest. A rate is along that one way, and counts no time in any minimum but the start. A hop's end may fall further. A single hop may be undone, so these aren't the activation energies of diffusion. Climbing-image nudged elastic bands (NEBs) ran towards the likeliest neighbouring minima. A saddle was sought at each hump, and any that converged was relaxed down both sides, until saddles, or NEBs with no hump, joined the two ends, or a few rounds had run. The lowest hops found are given, with each sort of end in turn. Rates are from harmonic transition-state theory with quantum modes and no thermal expansion, times Skodje and Truhlar's tunnelling factor for a parabolic barrier. A prefactor is one saddle's rate divided by exp(−barrier/kT), so it includes the zero-point energy, which the barrier leaves out. Every method's rate has r²SCAN's prefactor, in which any other mode within 15 cm⁻¹ of zero counts as 15. The modes are the whole cell's, at the lower cutoff. Structures and charges are r²SCAN's. In, Ga and Zn count as bonded to O within 2.65, 2.35 and 2.5 Å, and to H within 2.45, 2.2 and 2.25. A bond to O is broken or made if it passes that by 0.15 Å on both sides. Coordinates are in Å from the O, the vacant site, the H or the middle of two H.", "film's_making": "The film is modelled by 8 cubic, periodic and stoichiometric cells of 162 atoms, with no surface and no hydrogen of their own. A learned potential cooled each from a melt, at 30 K/ps from 1,900 to 700 K, at no pressure. Most compositions were cooled more slowly, but those like this one then tend to crystallise. r²SCAN relaxed the cells to zero pressure, though a cube keeps a shear stress of about 1 GPa, and aged them: it put a vacancy (neutral, and +2) or a proton at each O, or a hydride beside each metal atom, relaxed, undid that and relaxed again, and kept any form that was over 0.04 eV lower with no O–O or metal–metal bond. A wider search can still find lower ones. A sputtered or ALD film isn't made so, and its structure may differ.", "known_errors": "At 34 sites r²SCAN's search was repeated with twice the effort and another seed. Of their 50 lowest barriers, 37 stayed within 0.05 eV. The rest moved by a median of 24%, and three several-fold, mostly as the defect began in another form. At the full cutoff and with opposite finite differences, 12 hops' r²SCAN prefactors moved by 0.08 of a decade (root mean square; 20%), but the harmonic approximation itself wasn't tested. Converged again in cells eight times as large, in r²SCAN at the lower cutoff, 61 barriers moved by 0.10 eV (root mean square; 12% of their mean), and most where the defect rearranges the film widely. Nine more had saddles whose filled level lay over r²SCAN's conduction edge or within 0.3 eV of it, and at least four of those ionised. Even with their electrons kept at the defect, the nine fell by 25% on average (17% in HSE06 at those structures), and two by over 75%. At the same structures, 31 r²SCAN barriers differed in VASP by 0.05 eV (root mean square; 6%). Against the RPA at the same structures, 36 barriers of defects with H were on average 12% lower in r²SCAN, and 7 to 8% in HSE06 and DD-PBE0, while HISS's scattered by 12%. For 24 of bare vacancies, the root mean square difference was 5% in HSE06 and DD-PBE0, 10% in r²SCAN and 14% in HISS.", "lab_check": "We found no measured barrier or rate that is known to be this defect's, so these values are unchecked. Models of films' anneals and transistors' drift that were built on like calculations have missed their tests against measurements.", "cell": {"atoms": "In18 Ga18 Zn36 O90", "side_Å": 12.61, "film's_density_g/cm³": 5.67}, "site": "cell 3, site 122 (InGaZn2), an O that was chosen at random, apart from its cell's others", "charges": [{"charge": "+1", "start": {"vacant_O_site_in_the_perfect_film": {"its_metals_(and_how_many_O_each_has)": "Ga at 1.91 Å (5 O), Zn at 1.96 Å (4 O), Zn at 2.06 Å (4 O), In at 2.12 Å (5 O)", "Bader_charge_e": -1.32, "electron's_potential_energy_over_the_mean_at_O_eV": 0.27}, "hydrogen_is": "H on metal", "hydrogen": [{"nearest_O_Å": 2.621, "its_metals": "In at 1.85 Å (4 O), Zn at 1.98 Å (4 O)", "Bader_charge_e": -0.44}]}, "search": "49 relaxations at neighbouring places, 39 NEBs and 47 saddles", "ionising": "It can give electrons to the conduction band, as it becomes a hydroxyl. In r²SCAN the lowest such way found has its top 1.83 eV over the start. That is only an upper bound, and has no rate, since the band lies well over its true edge at this k-point.", "hops": [{"hop": "H moves among the metals", "saddles_on_the_way": 1, "H_moves_Å": [4.39], "film's_change": {"furthest_move": "Zn by 0.61 Å", "move_over_0.5_Å": "1 Zn", "bonds_broken": "1 Ga–O and 1 Zn–O", "bonds_made": "2 Ga–O"}, "saddle": {"its_unstable_mode_moves_most": "H", "hydrogen": [{"nearest_O_Å": 2.562, "its_metals": "Zn at 1.60 Å (3 O)", "Bader_charge_e": -0.4}], "atoms_within_3.5_Å_of_the_moving_H_xyz": "H 0.00 0.00 0.00; Zn 0.15 -0.11 1.58; Zn 2.29 0.25 -0.29; O -1.55 1.99 -0.45; O -1.61 -1.08 -1.77; O -0.57 -2.49 0.67; Zn -1.55 0.83 -2.00; Zn 0.10 2.65 0.31; O 2.21 -0.14 1.65; O 2.08 -1.59 -1.00; O 0.47 1.77 2.14; O 1.80 2.13 -0.58; In 0.56 -1.42 -2.51; O 0.20 0.58 -3.05; In -2.48 -1.88 -0.01; O -3.22 0.02 0.55; Zn 1.01 2.21 -2.38", "imaginary_wavenumber_cm⁻¹": 110}, "end": {"hydrogen_is": "H on metal", "hydrogen": [{"nearest_O_Å": 2.549, "its_metals": "Zn at 1.72 Å (3 O), Zn at 1.86 Å (4 O)", "Bader_charge_e": -0.47}]}, "end_over_the_start_eV": {"r²SCAN": 0.86, "HSE06": 0.85, "DD-PBE0": 0.85, "HISS": 0.87, "HSE06, relaxed": 0.84}, "barrier_eV": {"r²SCAN": 1.1, "HSE06": 1.08, "DD-PBE0": 1.08, "HISS": 1.08, "HSE06, relaxed": 1.09}, "barrier's_range_across_methods": {"eV": 0.02, "percent_of_their_mean": 2}, "zero-point_change_eV": 0.02, "rates": {"100 °C": {"prefactor_THz": 1.0, "log10_of_the_rate_per_second": {"r²SCAN": -2.8, "HSE06": -2.6, "DD-PBE0": -2.5, "HISS": -2.5, "HSE06, relaxed": -2.7}, "range_in_decades": 0.3, "H's_rate_over_D's": 1.0}, "250 °C": {"prefactor_THz": 1.2, "log10_of_the_rate_per_second": {"r²SCAN": 1.5, "HSE06": 1.6, "DD-PBE0": 1.7, "HISS": 1.7, "HSE06, relaxed": 1.6}, "range_in_decades": 0.2, "H's_rate_over_D's": 1.0}, "400 °C": {"prefactor_THz": 1.3, "log10_of_the_rate_per_second": {"r²SCAN": 3.9, "HSE06": 4.0, "DD-PBE0": 4.0, "HISS": 4.0, "HSE06, relaxed": 3.9}, "range_in_decades": 0.2, "H's_rate_over_D's": 1.0}}}, {"hop": "from H on metal to a hydroxyl", "saddles_on_the_way": 4, "H_moves_Å": [2.92], "film's_change": {"furthest_move": "Zn by 2.65 Å", "move_over_0.5_Å": "5 Zn, 6 O and 1 In", "bonds_broken": "1 In–O and 6 Zn–O", "bonds_made": "2 In–O and 3 Zn–O"}, "saddle": {"its_unstable_mode_moves_most": "H", "hydrogen": [{"nearest_O_Å": 1.529, "its_metals": "Zn at 1.84 Å (3 O), In at 2.06 Å (4 O)", "Bader_charge_e": -0.03}], "atoms_within_3.5_Å_of_the_moving_H_xyz": "H 0.00 0.00 0.00; O 0.70 -1.10 -0.80; Zn 0.77 1.36 0.97; In -1.91 0.62 0.48; O 1.32 -0.36 1.91; Zn 2.20 0.10 -1.14; O -1.65 0.89 -1.75; In -1.10 -1.22 -2.17; O -1.69 -0.84 2.07; O 2.22 1.93 -0.17; Ga -0.11 -0.72 3.02; In 1.58 -2.86 0.23; O 0.60 2.16 -2.53; O -2.14 -2.53 -0.92", "imaginary_wavenumber_cm⁻¹": 1153}, "end": {"hydrogen_is": "a hydroxyl", "hydrogen": [{"nearest_O_Å": 0.981, "next_O_Å": 1.93, "between_those_O_Å": 2.78, "nearest_O's_metals": "Zn at 1.99 Å (4 O), In at 2.30 Å (5 O), In at 2.53 Å (6 O)", "Bader_charge_e": 0.59}], "trapped_electrons": {"of_the_highest_filled_level": "In with 4 O has 19% (and gains 0.66 e), Zn with 3 O has 17% (and gains 0.37 e)", "closest_of_those_metals": "In–Zn at 2.67 Å, against 3.63 in the perfect film"}}, "end_over_the_start_eV": {"r²SCAN": -0.13, "HSE06": -0.15, "DD-PBE0": -0.11, "HISS": -0.03, "HSE06, relaxed": -0.17}, "barrier_eV": {"r²SCAN": 1.21, "HSE06": 1.29, "DD-PBE0": 1.34, "HISS": 1.43, "HSE06, relaxed": 1.29}, "barrier's_range_across_methods": {"eV": 0.22, "percent_of_their_mean": 17}, "zero-point_change_eV": -0.05, "rates": {"100 °C": {"prefactor_THz": 1200.0, "log10_of_the_rate_per_second": {"r²SCAN": -1.2, "HSE06": -2.3, "DD-PBE0": -3.0, "HISS": -4.3, "HSE06, relaxed": -2.3}, "range_in_decades": 3.0, "H's_rate_over_D's": 2.8}, "250 °C": {"prefactor_THz": 610.0, "log10_of_the_rate_per_second": {"r²SCAN": 3.1, "HSE06": 2.4, "DD-PBE0": 1.9, "HISS": 1.0, "HSE06, relaxed": 2.4}, "range_in_decades": 2.2, "H's_rate_over_D's": 1.9}, "400 °C": {"prefactor_THz": 470.0, "log10_of_the_rate_per_second": {"r²SCAN": 5.6, "HSE06": 5.0, "DD-PBE0": 4.7, "HISS": 3.9, "HSE06, relaxed": 5.0}, "range_in_decades": 1.7, "H's_rate_over_D's": 1.7}}}, {"hop": "from H on metal to a hydroxyl", "saddles_on_the_way": 4, "H_moves_Å": [2.62], "film's_change": {"furthest_move": "Zn by 2.58 Å", "move_over_0.5_Å": "4 Zn, 5 O, 1 In and 1 Ga", "bonds_broken": "1 In–O, 1 Ga–O and 5 Zn–O", "bonds_made": "1 In–O and 2 Zn–O"}, "saddle": {"its_unstable_mode_moves_most": "H", "hydrogen": [{"nearest_O_Å": 1.429, "next_O_Å": 2.43, "between_those_O_Å": 2.79, "nearest_O's_metals": "In at 2.07 Å (5 O), Zn at 2.07 Å (5 O), In at 2.16 Å (4 O)", "its_metals": "Zn at 1.83 Å (3 O), In at 1.99 Å (4 O)", "Bader_charge_e": 0.01}], "atoms_within_3.5_Å_of_the_moving_H_xyz": "H 0.00 0.00 0.00; O -0.92 -0.62 -0.89; Zn 1.03 0.57 1.40; In -1.58 -0.37 1.15; O 0.87 1.27 -1.88; Ga -0.70 2.05 -1.41; Zn 2.60 -1.08 0.10; In -0.20 -2.48 -1.45; O 2.72 0.93 0.48; O -2.42 1.65 -0.70; O 1.81 -1.22 2.26; O 1.74 -2.64 -0.54; Zn -2.80 -0.21 -1.68; O -1.09 -1.86 2.55; Zn 2.50 2.14 -1.12; O 0.81 1.95 2.79", "imaginary_wavenumber_cm⁻¹": 1338}, "end": {"hydrogen_is": "a hydroxyl", "hydrogen": [{"nearest_O_Å": 0.999, "next_O_Å": 1.63, "between_those_O_Å": 2.61, "nearest_O's_metals": "In at 2.08 Å (5 O), Zn at 2.09 Å (5 O), In at 2.26 Å (4 O)", "Bader_charge_e": 0.61}], "trapped_electrons": {"of_the_highest_filled_level": "Zn with 3 O has 21% (and gains 0.49 e), In with 4 O has 19% (and gains 0.58 e)", "closest_of_those_metals": "Zn–In at 2.60 Å, against 3.63 in the perfect film"}}, "end_over_the_start_eV": {"r²SCAN": -0.38, "HSE06": -0.53, "DD-PBE0": -0.53, "HISS": -0.62, "HSE06, relaxed": -0.52}, "barrier_eV": {"r²SCAN": 1.21, "HSE06": 1.21, "DD-PBE0": 1.22, "HISS": 1.19, "HSE06, relaxed": 1.22}, "barrier's_range_across_methods": {"eV": 0.04, "percent_of_their_mean": 3}, "zero-point_change_eV": 0.0, "rates": {"100 °C": {"prefactor_THz": 210.0, "log10_of_the_rate_per_second": {"r²SCAN": -2.0, "HSE06": -2.0, "DD-PBE0": -2.2, "HISS": -1.7, "HSE06, relaxed": -2.1}, "range_in_decades": 0.5, "H's_rate_over_D's": 4.1}, "250 °C": {"prefactor_THz": 91.0, "log10_of_the_rate_per_second": {"r²SCAN": 2.3, "HSE06": 2.3, "DD-PBE0": 2.2, "HISS": 2.5, "HSE06, relaxed": 2.2}, "range_in_decades": 0.4, "H's_rate_over_D's": 2.1}, "400 °C": {"prefactor_THz": 71.0, "log10_of_the_rate_per_second": {"r²SCAN": 4.8, "HSE06": 4.8, "DD-PBE0": 4.7, "HISS": 5.0, "HSE06, relaxed": 4.8}, "range_in_decades": 0.3, "H's_rate_over_D's": 1.8}}}]}], "note_on_the_runs": "A run of rough relaxations has up to four, with the time of all and the steps of the longest.", "run_times": ["rough r²SCAN relaxations of a search, in our DFT code, 18 runs (162 atoms): 318 to 498 s each on 8 vCPUs (AMD EPYC).", "rough r²SCAN bands, with their saddles and descents, in our DFT code, 39 runs (162 atoms): 115 to 2,348 s each on 8 vCPUs (AMD EPYC, Intel Xeon).", "r²SCAN saddle search and single point, in our DFT code, 4 runs (162 atoms): 213 to 316 s each on 8 vCPUs (AMD EPYC).", "single points in HSE06, DD-PBE0, HISS, with the search for lower states, in our DFT code, 6 runs (162 atoms): 36 to 51 s each on one H200.", "HSE06 saddle search and single point, in our DFT code, 3 runs (162 atoms): 25 to 41 s each on one H200.", "r²SCAN relaxation and single point, in our DFT code, 3 runs (162 atoms): 238 to 306 s each on 8 vCPUs (AMD EPYC, Intel Xeon).", "HSE06 relaxation and single point, in our DFT code, 3 runs (162 atoms): 21 to 29 s each on one H200.", "the whole cell's rough r²SCAN force constants, by finite differences, in our DFT code, 4 runs (162 atoms): 159 to 186 s each on one H200."]}